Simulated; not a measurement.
{"formula": "FrZnI3", "space_group": "Cmc2_1", "property": "Bader charges", "method": {"name": "r²SCAN+rVV10, with Bader's analysis of the density", "program": "our DFT code", "known_error": "In our tests on over 100 crystals, our DFT code's and VASP's mean charges of an element differed by 0.01 e in the median, and by about 0.3 e at most, in perchlorates, where our DFT code's match a calculation with all the electrons."}, "notes": ["Sites are numbered by element in the order of the structure's list, and are given only where an element's atoms differ by 0.05 e or more.", "A Bader charge is not an oxidation state: in a salt it's usually smaller, and in an alloy it also counts how the atoms share the space.", "Our own script averages the atoms' charges, and gives any maximum of the density on a bond between two like atoms of a non-metal or metalloid to those atoms.", "The values leave out spin–orbit coupling.", "The remaining notes are on the crystal's structure and ground state.", "Nearly all the compounds of Fr from which the hull is built are copies of like elements' compounds, so a missing competing phase is likelier than usual.", "The gap of a halide in r²SCAN+rVV10 is typically 25 to 35% too narrow, by our tests.", "With spin–orbit coupling a gap in r²SCAN+rVV10 is usually too narrow, so it needn't be nearer the real one than the gap without."], "structure": {"cell": {"a": 8.424, "b": 14.487, "c": 6.944}, "sites": [["Fr", "4a", 0, 0.1232, 0], ["Zn", "4a", 0, 0.4274, 0.1209], ["I", "4a", 0, 0.4, 0.5019], ["I", "8b", 0.2361, 0.1435, 0.5042]], "relaxed_in": "r²SCAN+rVV10", "starting_structure": "a guess, made by putting other elements into another crystal's structure, with its cell estimated from like compounds, by learned potentials and a fit to DFT's volumes"}, "values": {"mean_charges_e": {"Fr": 0.84, "Zn": 0.8, "I": -0.55}, "charges_of_unlike_sites_e": {"I1": -0.46, "I2": -0.59}, "mean_basin_volumes_Å3": {"Fr": 46.4, "Zn": 15.2, "I": 50.1}}, "ground_state": {"method": "r²SCAN+rVV10", "program": "our DFT code", "energy_above_hull_meV_per_atom": 0, "magnetic_order": "none"}, "run_times": {"this_property": ["Our DFT code, r²SCAN+rVV10 single point with Bader charges (10 atoms, 90 k-points): 46 s on 4 vCPUs (AMD EPYC)."]}}